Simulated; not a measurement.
{"series": "Paramagnetic Ta on a site of a group-IV crystal, at the charge 0, with S = 1/2", "what_changes": "the host or the site, and with them perhaps the atom that holds the spin", "about": "These values are gathered from the members' own records, and the series may have further members that aren't given here. A pair of members is compared in the methods that have both. The methods disagree on it if two put it in opposite orders, each by more than any stated margin, and it's otherwise too close to tell if one is within that margin. Signs are counted likewise. A percentage is null where the mean size is within the margin. Agreement between methods doesn't show that they're right.", "quantities": [{"quantity": "the isotropic hyperfine coupling of ¹⁸¹Ta, in MHz", "methods_and_checks": ["These are calculated by DFT in VASP, in HSE06, a dielectric-dependent PBE0, r²SCAN and PBEsol, all at HSE06's static structure, with no spin–orbit coupling. Even in the hybrids, a small isotropic part can be off by tens of per cent or more for that reason, as each record's tests on radicals show. Each cell has one k-point. For the same spin density a coupling goes as 1/S. Against measured couplings, HSE06's median error in size was 7% for nuclei other than transition-metal guests' own, which passed our check, and 39% for those, which missed it: d³ and d⁵ ions were too small, and the d⁷ and d⁸ ions of Co, Ni and Cu too large."], "members": [{"member": "Ta_Si(0) in 4H-SiC", "note": "on the quasi-cubic site of Si; the PAW file's error in its metal's a is large; perhaps not the lowest state", "HSE06": -221.0, "DD-PBE0": -253.0, "PBEsol": -121.0}, {"member": "Ta_Si(0) in SiGe, ordered as zinc blende (the real alloy is random)", "note": "the PAW file's error in its metal's a is large", "HSE06": -113.0, "DD-PBE0": -134.0, "PBEsol": -29.9}, {"member": "Ta_Si(0) in silicon", "note": "the PAW file's error in its metal's a is large. In PBEsol this coupling differs between the one k-point and a mesh by 13% of the larger.", "HSE06": -87.4, "DD-PBE0": -121.0, "PBEsol": -25.1}], "agreement": {"margin": 1.0, "all methods": {"on_each_member's_sign": {"agree": 3, "disagree": 0}, "on_each_pair's_order": {"agree": 3, "disagree": 0}}, "DD-PBE0 against HSE06": {"on_each_member's_sign": {"agree": 3, "disagree": 0}, "on_each_pair's_order": {"agree": 3, "disagree": 0}, "mean_difference": -28.9, "mean_absolute_difference_as_percent_of_the_mean_size": 20.6, "mean_absolute_difference_in_changes_between_members_as_percent_of_their_mean_size": 9.4}, "PBEsol against HSE06": {"on_each_member's_sign": {"agree": 3, "disagree": 0}, "on_each_pair's_order": {"agree": 3, "disagree": 0}, "mean_difference": 81.8, "mean_absolute_difference_as_percent_of_the_mean_size": 58.2, "mean_absolute_difference_in_changes_between_members_as_percent_of_their_mean_size": 28.2}}}, {"quantity": "the net spin in the space that is nearer to the guest than to any other atom, in electrons", "methods_and_checks": ["These are calculated by DFT in VASP, in HSE06, a dielectric-dependent PBE0, r²SCAN and PBEsol, all at HSE06's static structure, with no spin–orbit coupling. Even in the hybrids, a small isotropic part can be off by tens of per cent or more for that reason, as each record's tests on radicals show. Each cell has one k-point. For the same spin density a coupling goes as 1/S. Against measured couplings, HSE06's median error in size was 7% for nuclei other than transition-metal guests' own, which passed our check, and 39% for those, which missed it: d³ and d⁵ ions were too small, and the d⁷ and d⁸ ions of Co, Ni and Cu too large."], "members": [{"member": "Ta_Si(0) in 4H-SiC", "note": "on the quasi-cubic site of Si; the PAW file's error in its metal's a is large; perhaps not the lowest state", "HSE06": 0.605, "DD-PBE0": 0.568, "r²SCAN": 0.577, "PBEsol": 0.466}, {"member": "Ta_Si(0) in SiGe, ordered as zinc blende (the real alloy is random)", "note": "the PAW file's error in its metal's a is large", "HSE06": 0.801, "DD-PBE0": 0.727, "r²SCAN": 0.757, "PBEsol": 0.653}, {"member": "Ta_Si(0) in silicon", "note": "the PAW file's error in its metal's a is large", "HSE06": 0.726, "DD-PBE0": 0.645, "r²SCAN": 0.658, "PBEsol": 0.554}], "agreement": {"margin": 0.02, "all methods": {"on_each_member's_sign": {"agree": 3, "disagree": 0}, "on_each_pair's_order": {"agree": 3, "disagree": 0}}, "DD-PBE0 against HSE06": {"on_each_member's_sign": {"agree": 3, "disagree": 0}, "on_each_pair's_order": {"agree": 3, "disagree": 0}, "mean_difference": -0.064, "mean_absolute_difference_as_percent_of_the_mean_size": 9.0, "mean_absolute_difference_in_changes_between_members_as_percent_of_their_mean_size": 22.4}, "r²SCAN against HSE06": {"on_each_member's_sign": {"agree": 3, "disagree": 0}, "on_each_pair's_order": {"agree": 3, "disagree": 0}, "mean_difference": -0.0467, "mean_absolute_difference_as_percent_of_the_mean_size": 6.6, "mean_absolute_difference_in_changes_between_members_as_percent_of_their_mean_size": 20.4}, "PBEsol against HSE06": {"on_each_member's_sign": {"agree": 3, "disagree": 0}, "on_each_pair's_order": {"agree": 3, "disagree": 0}, "mean_difference": -0.153, "mean_absolute_difference_as_percent_of_the_mean_size": 21.5, "mean_absolute_difference_in_changes_between_members_as_percent_of_their_mean_size": 16.8}}}]}